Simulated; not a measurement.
{"formula": "K3TiF8", "space_group": "Cmcm", "property": "a calculation that gave no result", "of": {"calculation": "magnetocrystalline anisotropy", "settings": {"functional": "r2SCAN", "self-consistent": false}}, "method": {"name": "magnetocrystalline anisotropy, for the crystal as relaxed in r²SCAN", "program": "dft"}, "notes": ["The remaining notes are on the crystal's structure and ground state.", "Where the moments lie on non-metals, the gap in r²SCAN can be far narrower than a hybrid functional's.", "r²SCAN can choose the wrong magnetic order, or give one to a crystal that really has none."], "caution": "The crystal's structure or ground state is in some doubt; see the notes after the results.", "structure": {"cell": {"a": 7.954, "b": 15.336, "c": 6.689}, "sites": [["K", "4c", 0, 0.1897, 0.25], ["K", "8g", 0.2481, 0.4189, 0.25], ["Ti", "4c", 0, 0.6666, 0.25], ["F", "8f", 0, 0.0632, 0.5045], ["F", "8f", 0, 0.3374, 0.0316], ["F", "8g", 0.166, 0.753, 0.25], ["F", "8g", 0.1687, 0.5818, 0.25]], "relaxed_in": "r²SCAN", "starting_structure": "a guess, made by putting other elements into another crystal's structure, and relaxing or resizing it with learned potentials"}, "ground_state": {"method": "r²SCAN", "program": "dft", "energy_above_hull_meV_per_atom": 24, "magnetic_order": "ferromagnetic", "kind_of_order_is_decided_in_this_method": false}, "notes_on_the_results": {"notes": ["The anisotropy is not settled, since the spins' response to spin–orbit coupling comes out unstable. An unstable response may be the method's fault, or the calculated collinear order may be no minimum.", "The remaining notes are on the crystal's structure and ground state.", "The magnetic order is undecided, since the lowest states are too close to rank with confidence.", "The gap depends on the order: in r²SCAN and on the same k-points, another state, with opposed spins and no net moment, has a gap that is 0.16 eV wider."]}, "run_times": {"this_calculation": ["r²SCAN single point with force-theorem magnetic anisotropy, stopped by an error, 3 runs (24 atoms, 32 k-points, spin-polarised): 42 to 72 s each on 16 vCPUs (Intel Xeon), summing to 2.8 min."]}}